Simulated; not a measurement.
{"formula": "Y2AtBr2", "space_group": "C2/m", "property": "effective masses", "method": {"name": "r²SCAN+rVV10 without spin–orbit coupling or phonons, as the bare bands' conductivity masses, averaged over each edge's carriers at 300 K", "program": "The DFT code and BoltzTraP2 26.3.1"}, "notes": ["A carrier's mass is the harmonic mean over directions.", "The distance to the next band is the least at one k-point, among the states within 0.1 eV of the edge.", "Coordinates of k are in the reciprocal axes of the conventional cell.", "The remaining notes are on the crystal's structure and ground state.", "Nearly all the compounds of At from which the hull is built are copies of like elements' compounds, so a missing competing phase is likelier than usual.", "Spin–orbit coupling, left out unless a result names it, is strong in At. In our r²SCAN tests it raised four astatides' formation energies by 0.2 eV per At atom, lowered KAtF₄'s by as much, and narrowed the astatides' gaps by up to 0.9 eV."], "caution": "Some of these results are doubtful; see the notes after them.", "values": {"electron_mass_mₑ": 2.4, "electron_masses_by_direction_mₑ": {"along b": 1.1, "at 24° from the normal to the ab plane": 4.5, "at 2° from [10−1]": 11}, "electron_mass_within_layers_mₑ": 1.8, "electron_density_of_states_mass_mₑ": 4.6, "effective_density_of_conduction_states_at_300_K_per_cm3": 2.5e+20, "conduction_bottom_at": "near k = (0.06, 0.44, −0.07)", "distance_to_the_next_conduction_band_eV": 0.05, "hole_mass_mₑ": 10, "hole_masses_by_direction_mₑ": {"along b": 5.5, "at 19° from the normal to the bc plane": 15, "at 19° from c": 20}, "hole_mass_within_layers_mₑ": 8.1, "hole_density_of_states_mass_mₑ": 11, "effective_density_of_valence_states_at_300_K_per_cm3": 9.4e+20, "valence_top_at": "Γ", "distance_to_the_next_valence_band_eV": 0.2}, "structure": {"cell": {"a": 17.406, "b": 3.973, "c": 10.921, "beta": 120.79}, "sites": [["Y", "4i", 0.0772, 0, 0.4578], ["Y", "4i", 0.3668, 0, 0.2126], ["At", "4i", 0.4499, 0, 0.7885], ["Br", "4i", 0.1682, 0, 0.0122], ["Br", "4i", 0.2848, 0, 0.3834]], "relaxed_in": "r²SCAN+rVV10", "starting_structure": "a guess, made by putting other elements into another crystal's structure, with its cell estimated from like compounds, by learned potentials and a fit to DFT's volumes"}, "ground_state": {"method": "r²SCAN+rVV10", "program": "dft", "energy_above_hull_meV_per_atom": 21, "magnetic_order": "none"}, "notes_on_the_results": {"notes": ["The remaining notes are on the crystal's structure and ground state.", "At its size, the gap in r²SCAN+rVV10 is typically 20 to 40% too narrow, by our tests, and can be under half the real one."], "on_the_method": {"known_error": "We have no test on bands as narrow as its holes', whose masses depend strongly on the functional, and whose real carriers often hop as small polarons, while in our tests the electrons' masses of 12 semiconductors were 8% off HSE06's."}}, "run_times": {"this_property": ["r²SCAN+rVV10 single point with band energies, 5 runs (10 atoms, 81 k-points): from 23 s (bands at 60 k-points) to 51 s (bands at 268 k-points) on 16 vCPUs (Intel Xeon), summing to 3.0 min.", "r²SCAN+rVV10 single point with band energies, 2 runs (10 atoms, 81 k-points): 59 s (bands at 1 k-point) and 63 s (bands at 7 k-points) on 4 vCPUs (Intel Xeon).", "BoltzTraP2, band interpolation and Boltzmann transport (10 atoms, 5 bands, 574 irreducible k-points): 40 s on 4 vCPUs (AMD EPYC).", "Together these used 59 vCPU-minutes."]}}